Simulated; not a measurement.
{"material": "R-3c FeBO₃(0001) on P6₃/mmc BN(0001)", "family": "junctions of semiconductors and insulators", "design": {"substrate": "BN", "film": "FeBO3", "fit": 1}, "method": "One abrupt interface between two stoichiometric slabs in vacuum, at 0 K, with the film strained to the substrate. Indices are on the axes of each space group's standard setting. Each crystal was relaxed beforehand in r²SCAN+rVV10 in VASP. The learned potential PET-MAD ranked its faces and endings, and with D3 chose the arrangement, and but for magnetic metals and some other magnets set the film's thinning and inner displacements and each slab's far face, which DFT holds as they are. r²SCAN+rVV10 in our DFT code (PAW, 480 eV, dipole correction) relaxed up to 6 Å on each side of the interface, and the same atoms of each slab alone, for up to three pairs of endings. The values are those of the pair with the highest work of separation less the cost of its two cuts, which is the potential's less what the bare slabs gain in DFT. Band edges are those of the unstrained bulk crystals in HSE06, plus any spin–orbit shift from r²SCAN in VASP, lined up by the atoms' potentials in each slab's middle, and followed to the interface along any field there.", "check_against_measurements": {"summary": "The valence offsets were compared with published measurements on 103 pairs, whatever face was measured, and the conduction offsets on 40, many of them derived from measured gaps. They were 0.91 and 0.93 eV off (root mean square). Half of the valence offsets were within 0.38 eV, but 19 missed by over 1 eV, and the worst by 3.9 eV. Sorted afterwards, those with a face that is said to be made neutral by a partly filled plane, or with a warning of a field, did no better than predicting no change, and those with a gap of over 6 eV were about 1.2 eV off. The work and the dipole are unchecked. About a fifth of the library was added after this comparison: most of its magnets, ordered alloys and semimetals, every crystal of over 24 atoms, and those with Pr, Nd or a noble gas.", "properties": {"valence offset": {"bar": "missed, with a mean error in a change of 0.92 eV, against a bar of 0.35 and 1.76 for predicting no change", "least_change_taken_as_resolved": "0.95 eV"}, "conduction offset": {"bar": "missed, with a mean error in a change of 0.70 eV, against a bar of 0.35 and 1.42 for predicting no change", "least_change_taken_as_resolved": "0.95 eV"}}}, "known_limit": "Our DFT code often warns that a k-mesh, which is shifted off Γ, lacks the crystal's symmetry. For 107 bulk crystals with that warning, the HSE06 gaps were within 0.1 eV of VASP's. Its effect on the slabs is untested.", "warnings": ["HSE06 can miss a magnet's gap by over 1 eV. It makes those of iron(III)'s and chromium(III)'s oxides too wide, and those of manganese(II)'s compounds too narrow.", "Nothing tests how far the two crystals would react in time, or whether this interface could be grown. Other faces, endings or oxygen contents can give very different values."], "caution": "Some of these results are doubtful; see the notes after them.", "substrate": {"formula": "BN", "space_group": "P6_3/mmc", "lattice_lengths_A": [2.502, 2.502, 6.471], "face": "(0001)", "cells_in_the_ending": 1, "outer_planes_before_relaxing": "BN, BN at 3.2 Å", "on_the_relaxed_bare_face": "each element's outermost atom lies at a depth of 0.0 Å for B and 0.0 Å for N", "hse06_gap_eV": 5.52, "r2scan_rvv10_gap_without_spin_orbit_coupling_eV": 4.72, "spin_orbit_coupling_included": false, "bare_ionisation_energy_eV": 6.59, "bare_electron_affinity_eV": 1.07}, "film": {"formula": "FeBO3", "space_group": "R-3c", "lattice_lengths_A": [4.614, 4.614, 14.378], "face": "(0001)", "cells_in_the_ending": 2, "outer_planes_before_relaxing": "BO₃, Fe₂ at 1.2 Å, B₂O₆ at 2.4 Å", "on_the_relaxed_bare_face": "each element's outermost atom lies at a depth of 0.0 Å for B, 0.0 Å for O and 1.2 Å for Fe", "space_group_note": "The group is that without the spins. The cell was relaxed in a magnetic order of lower symmetry.", "note": "The lattice lengths are the unstrained crystal's, and the bare levels the strained film's.", "hse06_gap_eV": 3.73, "r2scan_rvv10_gap_without_spin_orbit_coupling_eV": 1.78, "spin_orbit_coupling_included": false, "bare_ionisation_energy_eV": 9.02, "bare_electron_affinity_eV": 5.29}, "fit": "4 cells of FeBO₃(0001) on 13 of BN(0001), with [2-1-10] along [7-5-20], in 70.5 Å² and 316 atoms; the film is strained by −2.2% and −2.2% in the plane and +1.7% along its normal", "values": {"valence_offset_eV": -2.1, "conduction_offset_eV": -3.88, "work_of_separation_J_per_m2": 0.29, "shortest_distance_across_A": 2.9, "interface_dipole_eV": 0.34, "alignment": "staggered (type II), with the lower conduction edge in FeBO₃ and the higher valence edge in BN"}, "standard_errors": {}, "definitions": {"valence_offset_eV": "The film's valence edge less the substrate's.", "conduction_offset_eV": "The film's conduction edge less the substrate's.", "work_of_separation_J_per_m2": "The energy to part the interface into two relaxed slabs, with the film still strained.", "shortest_distance_across_A": "The shortest distance between an atom of the substrate and one of the film.", "interface_dipole_eV": "How far joining raises the film's levels against the substrate's, from where a common vacuum level puts them."}, "search": ["the learned potential PET-MAD, with D3's dispersion, relaxed 32 placings, and has a work of separation of 0.44 J/m² for this one", "BN ends, before relaxing and in one cell of its face, in BN, BN at 3.2 Å", "FeBO₃(0001) is made neutral by a partly filled outer plane, and ends, before relaxing and in 2 cells of its face, in BO₃, Fe₂ at 1.2 Å, B₂O₆ at 2.4 Å", "the potential has no spin, and was given Ga in place of Fe"], "other_endings": [], "bonding": "shortest distance across 2.90 Å (B–N, the film's atom first); contacts within 1.17 times their covalent radii and 0.7 Å of both atoms' shortest: none", "magnetism": ["bulk FeBO₃ is antiferromagnetic, with 4.1 µB on Fe, which came lowest from 6 collinear starts in VASP's r²SCAN before it was relaxed, by 56 meV for each magnetic atom; longer and non-collinear orders weren't tried, and the real crystal's may differ", "in our DFT code's spheres, which differ from VASP's, its magnetic atoms nearest the interface have 3.6 µB on Fe, against 3.6 µB on Fe at the bare face; inside the slab they have 3.8 to 3.9 µB on Fe", "FeBO₃'s cells are counted as magnetic ones, and its slab's moments needn't cancel", "with spins started as in the bulk, the joined cell has 0.0 µB, and its parts 0.0"], "moments_of_the_structures_atoms_bohr_magnetons": [-0.0, 0.0, -0.0, 0.0, 0.0, -0.0, 0.0, -0.0, 0.0, -0.0, 0.0, -0.0, -0.0, -0.0, 0.0, 0.0, 0.0, 0.0, 0.0, -0.0, 0.0, -0.0, 0.0, -0.0, -0.0, 0.0, -0.0, -0.0, -0.0, -0.0, -0.0, -0.0, 0.0, -0.0, 0.0, -0.0, -0.0, 0.0, 0.0, -0.0, 0.0, 0.0, 0.0, -0.0, 0.0, -0.0, 0.0, -0.0, 0.0, -0.0, 0.0, 0.0, 0.0, -0.0, -0.0, -0.0, 0.0, -0.0, 0.0, -0.0, 0.0, 0.0, 0.0, 0.0, 0.0, -0.0, -0.0, -0.0, 0.0, -0.0, 0.0, -0.0, 0.0, 0.0, 0.0, 0.0, -0.0, -0.0, -0.0, -0.0, 0.0, -0.0, 0.0, -0.0, 0.0, 0.0, 0.0, 0.0, 0.0, 0.0, 0.0, -0.0, 0.0, -0.0, 0.0, -0.0, 0.0, 0.0, 0.0, 0.0, -0.0, -0.0, 0.0, -0.0, 0.0, -0.0, 0.0, -0.0, -0.0, -0.0, 0.0, 0.0, -0.0, 0.0, -0.0, -0.0, 0.0, -0.0, 0.0, -0.0, 0.0, -0.0, 0.0, 0.0, -0.0, -0.0, -0.0, -0.0, 0.0, -0.0, 0.0, -0.0, 0.0, 0.0, 0.0, 0.0, 0.0, 0.0, -0.0, -0.0, 0.0, -0.0, 0.0, -0.0, 0.0, -0.0, 0.0, -0.0, 0.0, -0.0, 0.0, -0.0, 0.0, -0.0, 0.0, -0.0, 0.01, 0.22, 0.16, 0.18, 3.53, 3.6, 0.0, 0.04, 0.04, 0.03, 0.0, -0.05, 0.01, -0.04, -3.81, -3.8, -0.0, 0.01, 0.0, 0.01, 0.0, -0.0, -0.01, 0.0, 3.86, 3.85, 0.0, -0.0, -0.0, -0.0, 0.0, -0.0, 0.0, -0.0, -3.89, -3.89, 0.0, 0.0, 0.0, 0.0, 0.0, 0.0, 0.0, 0.0, 3.88, 3.89, 0.0, -0.0, -0.0, -0.0, 0.0, 0.0, -0.0, -0.0, -3.88, -3.89, -0.0, -0.0, -0.01, 0.0, 0.0, 0.01, 0.0, -0.01, 3.85, 3.84, -0.0, -0.01, 0.05, -0.04, -0.0, -0.02, -0.05, 0.04, -3.6, -3.57, -0.21, -0.18, -0.01, -0.15, 0.01, 0.22, 0.16, 0.18, 3.53, 3.6, 0.0, 0.04, 0.04, 0.03, 0.0, -0.05, 0.01, -0.04, -3.81, -3.8, -0.0, 0.01, 0.0, 0.01, 0.0, -0.0, -0.01, 0.0, 3.86, 3.85, 0.0, -0.0, -0.0, -0.0, 0.0, -0.0, 0.0, -0.0, -3.89, -3.89, 0.0, 0.0, 0.0, 0.0, 0.0, 0.0, 0.0, 0.0, 3.88, 3.89, 0.0, -0.0, -0.0, -0.0, 0.0, 0.0, -0.0, -0.0, -3.88, -3.89, -0.0, -0.0, -0.01, 0.0, 0.0, 0.01, 0.0, -0.01, 3.85, 3.85, -0.0, -0.01, 0.05, -0.04, -0.0, -0.02, -0.05, 0.04, -3.62, -3.57, -0.21, -0.18, -0.01, -0.16], "structure": {"cell_A": [[-2.502, 8.668, 0.0], [-6.256, -6.501, 0.0], [0.0, 0.0, 51.84]], "symbols": "B N B N B N B N B N B N B N B N B N B N B N B N B N B N B N B N B N B N B N B N B N B N B N B N B N B N B N B N B N B N B N B N B N B N B N B N B N B N B N B N B N B N B N B N B N B N B N B N B N B N B N B N B N B N B N B N B N B N B N B N B N B N B N B N B N B N B N B N B N B N B N B N B N B N B N B N B N B N B O O O Fe Fe B O O O B O O O Fe Fe B O O O B O O O Fe Fe B O O O B O O O Fe Fe B O O O B O O O Fe Fe B O O O B O O O Fe Fe B O O O B O O O Fe Fe B O O O B O O O Fe Fe O O B O B O O O Fe Fe B O O O B O O O Fe Fe B O O O B O O O Fe Fe B O O O B O O O Fe Fe B O O O B O O O Fe Fe B O O O B O O O Fe Fe B O O O B O O O Fe Fe B O O O B O O O Fe Fe O O B O", "substrate_atoms": 156, "positions_from_the_learned_potential_A": [[-4.99, -2.89, 6.66], [-3.74, -3.61, 6.66], [-3.76, -3.62, 9.98], [-5.01, -2.9, 9.98], [-5.0, -2.89, 13.35], [-3.75, -3.61, 13.35], [-3.75, -3.61, 16.58], [-5.0, -2.89, 16.58], [-4.96, -2.9, 19.94], [-3.71, -3.62, 19.93], [-3.63, -3.64, 23.3], [-4.89, -2.92, 23.21], [-6.24, -0.72, 6.66], [-4.99, -1.44, 6.66], [-5.01, -1.45, 9.98], [-6.27, -0.73, 9.98], [-6.26, -0.72, 13.35], [-5.0, -1.44, 13.35], [-5.0, -1.44, 16.58], [-6.26, -0.72, 16.58], [-6.21, -0.74, 19.94], [-4.96, -1.46, 19.93], [-4.89, -1.48, 23.22], [-6.14, -0.76, 23.17], [-7.49, 1.44, 6.66], [-6.24, 0.72, 6.66], [-6.27, 0.71, 9.98], [-7.52, 1.44, 9.98], [-7.51, 1.44, 13.35], [-6.26, 0.72, 13.35], [-6.26, 0.72, 16.58], [-7.51, 1.44, 16.58], [-7.46, 1.43, 19.94], [-6.21, 0.71, 19.93], [-6.14, 0.68, 23.27], [-7.39, 1.42, 23.26], [-3.74, -0.72, 6.66], [-2.49, -1.44, 6.66], [-2.51, -1.45, 9.98], [-3.76, -0.73, 9.98], [-3.75, -0.72, 13.35], [-2.5, -1.44, 13.35], [-2.5, -1.44, 16.58], [-3.75, -0.72, 16.58], [-3.71, -0.73, 19.94], [-2.46, -1.46, 19.93], [-2.38, -1.48, 23.27], [-3.64, -0.76, 23.22], [-4.99, 1.44, 6.66], [-3.74, 0.72, 6.66], [-3.76, 0.71, 9.98], [-5.01, 1.44, 9.98], [-5.0, 1.44, 13.35], [-3.75, 0.72, 13.35], [-3.75, 0.72, 16.58], [-5.0, 1.44, 16.58], [-4.96, 1.43, 19.94], [-3.71, 0.71, 19.93], [-3.64, 0.68, 23.3], [-4.89, 1.41, 23.33], [-6.24, 3.61, 6.66], [-4.99, 2.89, 6.66], [-5.01, 2.88, 9.98], [-6.27, 3.6, 9.98], [-6.26, 3.61, 13.35], [-5.0, 2.89, 13.35], [-5.0, 2.89, 16.58], [-6.26, 3.61, 16.58], [-6.21, 3.6, 19.94], [-4.96, 2.88, 19.93], [-4.89, 2.86, 23.33], [-6.14, 3.58, 23.33], [-2.49, 1.44, 6.66], [-1.23, 0.72, 6.66], [-1.26, 0.71, 9.98], [-2.51, 1.44, 9.98], [-2.5, 1.44, 13.35], [-1.25, 0.72, 13.35], [-1.25, 0.72, 16.58], [-2.5, 1.44, 16.58], [-2.45, 1.43, 19.94], [-1.2, 0.71, 19.93], [-1.13, 0.69, 23.3], [-2.38, 1.41, 23.31], [-3.74, 3.61, 6.66], [-2.49, 2.89, 6.66], [-2.51, 2.88, 9.98], [-3.76, 3.6, 9.98], [-3.75, 3.61, 13.35], [-2.5, 2.89, 13.35], [-2.5, 2.89, 16.58], [-3.75, 3.61, 16.58], [-3.71, 3.6, 19.94], [-2.45, 2.88, 19.93], [-2.38, 2.86, 23.28], [-3.64, 3.58, 23.29], [-4.99, 5.78, 6.66], [-3.74, 5.06, 6.66], [-3.76, 5.05, 9.98], [-5.01, 5.77, 9.98], [-5.0, 5.78, 13.35], [-3.75, 5.06, 13.35], [-3.75, 5.06, 16.58], [-5.0, 5.78, 16.58], [-4.96, 5.77, 19.94], [-3.71, 5.04, 19.93], [-3.64, 5.03, 23.27], [-4.89, 5.75, 23.24], [-6.24, -5.06, 6.66], [-7.49, 2.89, 6.66], [-7.52, 2.88, 9.98], [-6.27, -5.07, 9.98], [-6.26, -5.06, 13.35], [-7.51, 2.89, 13.35], [-7.51, 2.89, 16.58], [-6.26, -5.06, 16.58], [-6.21, -5.07, 19.94], [-7.46, 2.88, 19.93], [-7.39, 2.86, 23.31], [-6.14, -5.09, 23.31], [-1.23, 3.61, 6.66], [-6.24, -3.61, 6.66], [-6.27, -3.62, 9.98], [-1.26, 3.6, 9.98], [-1.25, 3.61, 13.35], [-6.26, -3.61, 13.35], [-6.26, -3.61, 16.58], [-1.25, 3.61, 16.58], [-1.2, 3.6, 19.94], [-6.21, -3.63, 19.93], [-6.14, -3.64, 23.24], [-1.13, 3.58, 23.17], [-2.49, 5.78, 6.66], [-7.49, -1.44, 6.66], [-7.52, -1.45, 9.98], [-2.51, 5.77, 9.98], [-2.5, 5.78, 13.35], [-7.51, -1.44, 13.35], [-7.51, -1.44, 16.58], [-2.5, 5.78, 16.58], [-2.46, 5.77, 19.94], [-7.47, -1.46, 19.93], [-7.39, -1.48, 23.18], [-2.38, 5.74, 23.19], [-1.23, -0.72, 6.66], [-2.49, 7.22, 6.66], [-2.51, 7.21, 9.98], [-1.26, -0.73, 9.98], [-1.25, -0.72, 13.35], [-2.5, 7.22, 13.35], [-2.5, 7.22, 16.58], [-1.25, -0.72, 16.58], [-1.21, -0.73, 19.94], [-2.46, 7.21, 19.93], [-2.38, 7.19, 23.26], [-1.13, -0.75, 23.28], [-5.62, -0.02, 45.18], [-0.39, 0.03, 45.18], [-5.19, -1.31, 45.14], [-2.57, -0.85, 45.11], [-0.62, 1.16, 43.83], [-3.77, -1.69, 44.05], [-6.22, -2.63, 43.04], [-7.79, 3.03, 42.84], [-5.32, 3.97, 43.21], [-6.18, 1.35, 42.67], [-7.49, 1.7, 42.73], [-4.78, 6.22, 42.8], [-2.21, 7.26, 42.7], [-4.89, -2.98, 42.99], [-4.37, -4.38, 41.69], [-5.66, -0.17, 41.58], [-3.76, -1.93, 40.43], [-0.26, 0.03, 40.42], [-2.81, -0.95, 40.4], [-6.34, 2.78, 40.46], [-0.63, 1.35, 40.45], [-3.37, -3.24, 40.48], [-5.95, -4.15, 40.53], [-5.09, -1.61, 40.43], [-7.52, 1.7, 39.26], [-6.26, -2.64, 39.26], [-4.38, -4.44, 38.04], [-6.02, 1.22, 38.05], [-5.33, -5.44, 38.04], [-4.3, -0.44, 38.04], [-5.64, -0.11, 38.04], [-4.77, -3.12, 38.05], [-2.21, -2.19, 38.04], [-5.55, 3.9, 38.04], [-0.63, 1.34, 36.82], [-3.76, -1.91, 36.82], [-6.27, -2.63, 35.61], [-7.13, 0.38, 35.61], [-5.31, -1.64, 35.61], [-2.6, 8.52, 35.61], [-7.52, 1.7, 35.61], [-5.88, -3.95, 35.61], [-6.57, 2.69, 35.61], [-5.73, 5.27, 35.61], [-5.64, -0.11, 34.39], [-4.39, -4.44, 34.39], [-0.63, 1.34, 33.16], [-4.14, -0.59, 33.17], [-5.96, 1.42, 33.17], [-2.42, -2.24, 33.17], [-3.76, -1.91, 33.16], [-5.39, 3.74, 33.17], [-4.71, -2.91, 33.17], [-5.55, -5.49, 33.17], [-7.51, 1.7, 31.95], [-6.26, -2.64, 31.95], [-4.39, -4.45, 30.74], [-5.24, -1.41, 30.79], [-3.44, -3.47, 30.77], [-2.57, -0.84, 30.77], [-5.62, -0.1, 30.78], [-6.54, 2.89, 30.66], [-0.29, -0.2, 30.73], [-5.73, -4.14, 30.73], [-3.74, -1.85, 29.63], [-0.67, 1.28, 29.57], [-7.46, 1.68, 28.12], [-4.78, 6.21, 28.5], [-2.18, 7.27, 28.39], [-4.9, -2.95, 28.5], [-6.22, -2.66, 28.47], [-7.85, 2.99, 27.86], [-5.23, 3.89, 28.33], [-6.12, 1.36, 28.21], [-3.83, 7.29, 27.19], [-4.25, -4.3, 27.34], [-3.56, -3.35, 26.0], [-5.04, -1.52, 26.02], [-3.75, -1.95, 26.04], [-2.74, -1.03, 26.06], [-1.24, -1.1, 45.18], [-4.77, 1.12, 45.18], [-3.31, 6.27, 45.14], [-6.95, 0.23, 45.11], [-4.99, 2.24, 43.83], [-1.89, 5.89, 44.05], [-4.34, 4.95, 43.04], [-3.41, 1.95, 42.84], [-0.94, 2.88, 43.21], [-1.8, 0.27, 42.67], [-3.11, 0.62, 42.73], [-6.66, -1.37, 42.8], [-4.08, -0.32, 42.7], [-3.01, 4.6, 42.99], [-2.49, 3.21, 41.69], [-1.28, -1.26, 41.58], [-1.88, 5.66, 40.43], [-4.63, 1.11, 40.42], [-7.19, 0.13, 40.4], [-1.96, 1.7, 40.46], [-5.01, 2.43, 40.45], [-1.5, 4.34, 40.48], [-4.07, 3.43, 40.53], [-3.21, 5.97, 40.43], [-3.14, 0.61, 39.26], [-4.39, 4.95, 39.26], [-2.51, 3.14, 38.04], [-1.64, 0.13, 38.05], [-3.46, 2.15, 38.04], [-2.42, 7.15, 38.04], [-1.26, -1.19, 38.04], [-2.89, 4.47, 38.05], [-6.58, -1.1, 38.04], [-1.17, 2.81, 38.04], [-5.01, 2.42, 36.82], [-1.88, 5.67, 36.82], [-4.39, 4.95, 35.61], [-2.75, -0.7, 35.61], [-3.44, 5.94, 35.61], [-4.48, 0.94, 35.61], [-3.14, 0.62, 35.61], [-4.0, 3.63, 35.61], [-2.19, 1.61, 35.61], [-1.35, 4.19, 35.61], [-1.26, -1.19, 34.39], [-2.51, 3.14, 34.39], [-5.01, 2.42, 33.16], [-2.27, 6.99, 33.17], [-1.58, 0.34, 33.17], [-6.8, -1.16, 33.17], [-1.88, 5.67, 33.16], [-1.01, 2.66, 33.17], [-2.83, 4.68, 33.17], [-3.68, 2.09, 33.17], [-3.13, 0.62, 31.95], [-4.38, 4.95, 31.95], [-2.52, 3.14, 30.76], [-3.37, 6.17, 30.79], [-1.57, 4.12, 30.77], [-6.94, 0.25, 30.77], [-1.25, -1.19, 30.78], [-2.16, 1.81, 30.69], [-4.67, 0.88, 30.72], [-3.85, 3.45, 30.73], [-1.86, 5.74, 29.63], [-5.03, 2.36, 29.53], [-3.08, 0.59, 28.17], [-6.65, -1.38, 28.49], [-4.06, -0.34, 28.39], [-3.02, 4.63, 28.54], [-4.35, 4.93, 28.47], [-3.49, 1.9, 27.98], [-0.85, 2.79, 28.37], [-1.74, 0.28, 28.25], [-5.73, -0.3, 27.17], [-2.39, 3.28, 27.4], [-1.69, 4.18, 26.03], [-3.21, 5.97, 26.1], [-1.92, 5.58, 26.06], [-7.18, 0.02, 26.07]], "relaxed_positions_A": [[-4.99, -2.89, 6.66], [-3.74, -3.61, 6.66], [-3.76, -3.62, 9.98], [-5.01, -2.9, 9.98], [-5.0, -2.89, 13.35], [-3.75, -3.61, 13.35], [-3.75, -3.61, 16.58], [-5.0, -2.89, 16.58], [-4.94, -2.91, 19.83], [-3.69, -3.63, 19.83], [-3.63, -3.66, 23.11], [-4.88, -2.94, 23.08], [-6.24, -0.72, 6.66], [-4.99, -1.44, 6.66], [-5.01, -1.45, 9.98], [-6.27, -0.73, 9.98], [-6.26, -0.72, 13.35], [-5.0, -1.44, 13.35], [-5.0, -1.44, 16.58], [-6.26, -0.72, 16.58], [-6.19, -0.74, 19.83], [-4.94, -1.46, 19.83], [-4.88, -1.49, 23.07], [-6.13, -0.77, 23.05], [-7.49, 1.44, 6.66], [-6.24, 0.72, 6.66], [-6.27, 0.71, 9.98], [-7.52, 1.44, 9.98], [-7.51, 1.44, 13.35], [-6.26, 0.72, 13.35], [-6.26, 0.72, 16.58], [-7.51, 1.44, 16.58], [-7.44, 1.43, 19.84], [-6.19, 0.71, 19.83], [-6.13, 0.67, 23.12], [-7.38, 1.39, 23.11], [-3.74, -0.72, 6.66], [-2.49, -1.44, 6.66], [-2.51, -1.45, 9.98], [-3.76, -0.73, 9.98], [-3.75, -0.72, 13.35], [-2.5, -1.44, 13.35], [-2.5, -1.44, 16.58], [-3.75, -0.72, 16.58], [-3.69, -0.74, 19.83], [-2.44, -1.46, 19.83], [-2.38, -1.5, 23.11], [-3.63, -0.77, 23.09], [-4.99, 1.44, 6.66], [-3.74, 0.72, 6.66], [-3.76, 0.71, 9.98], [-5.01, 1.44, 9.98], [-5.0, 1.44, 13.35], [-3.75, 0.72, 13.35], [-3.75, 0.72, 16.58], [-5.0, 1.44, 16.58], [-4.94, 1.43, 19.84], [-3.69, 0.71, 19.84], [-3.63, 0.67, 23.15], [-4.88, 1.39, 23.18], [-6.24, 3.61, 6.66], [-4.99, 2.89, 6.66], [-5.01, 2.88, 9.98], [-6.27, 3.6, 9.98], [-6.26, 3.61, 13.35], [-5.0, 2.89, 13.35], [-5.0, 2.89, 16.58], [-6.26, 3.61, 16.58], [-6.19, 3.6, 19.84], [-4.94, 2.87, 19.84], [-4.88, 2.84, 23.16], [-6.13, 3.56, 23.15], [-2.49, 1.44, 6.66], [-1.23, 0.72, 6.66], [-1.26, 0.71, 9.98], [-2.51, 1.44, 9.98], [-2.5, 1.44, 13.35], [-1.25, 0.72, 13.35], [-1.25, 0.72, 16.58], [-2.5, 1.44, 16.58], [-2.44, 1.43, 19.84], [-1.18, 0.71, 19.84], [-1.12, 0.67, 23.15], [-2.37, 1.39, 23.18], [-3.74, 3.61, 6.66], [-2.49, 2.89, 6.66], [-2.51, 2.88, 9.98], [-3.76, 3.6, 9.98], [-3.75, 3.61, 13.35], [-2.5, 2.89, 13.35], [-2.5, 2.89, 16.58], [-3.75, 3.61, 16.58], [-3.69, 3.6, 19.84], [-2.44, 2.87, 19.84], [-2.37, 2.84, 23.14], [-3.63, 3.56, 23.16], [-4.99, 5.78, 6.66], [-3.74, 5.06, 6.66], [-3.76, 5.05, 9.98], [-5.01, 5.77, 9.98], [-5.0, 5.78, 13.35], [-3.75, 5.06, 13.35], [-3.75, 5.06, 16.58], [-5.0, 5.78, 16.58], [-4.94, 5.76, 19.83], [-3.69, 5.04, 19.83], [-3.63, 5.01, 23.13], [-4.88, 5.73, 23.1], [-6.24, -5.06, 6.66], [-7.49, 2.89, 6.66], [-7.52, 2.88, 9.98], [-6.27, -5.07, 9.98], [-6.26, -5.06, 13.35], [-7.51, 2.89, 13.35], [-7.51, 2.89, 16.58], [-6.26, -5.06, 16.58], [-6.19, -5.07, 19.84], [-7.44, 2.87, 19.84], [-7.38, 2.84, 23.14], [-6.13, -5.11, 23.16], [-1.23, 3.61, 6.66], [-6.24, -3.61, 6.66], [-6.27, -3.62, 9.98], [-1.26, 3.6, 9.98], [-1.25, 3.61, 13.35], [-6.26, -3.61, 13.35], [-6.26, -3.61, 16.58], [-1.25, 3.61, 16.58], [-1.19, 3.6, 19.83], [-6.19, -3.63, 19.83], [-6.13, -3.66, 23.1], [-1.12, 3.56, 23.07], [-2.49, 5.78, 6.66], [-7.49, -1.44, 6.66], [-7.52, -1.45, 9.98], [-2.51, 5.77, 9.98], [-2.5, 5.78, 13.35], [-7.51, -1.44, 13.35], [-7.51, -1.44, 16.58], [-2.5, 5.78, 16.58], [-2.44, 5.76, 19.83], [-7.44, -1.46, 19.83], [-7.38, -1.5, 23.06], [-2.37, 5.73, 23.1], [-1.23, -0.72, 6.66], [-2.49, 7.22, 6.66], [-2.51, 7.21, 9.98], [-1.26, -0.73, 9.98], [-1.25, -0.72, 13.35], [-2.5, 7.22, 13.35], [-2.5, 7.22, 16.58], [-1.25, -0.72, 16.58], [-1.19, -0.74, 19.84], [-2.44, 7.21, 19.83], [-2.38, 7.17, 23.11], [-1.12, -0.77, 23.12], [-5.62, -0.03, 45.31], [-0.39, 0.02, 45.32], [-5.18, -1.32, 45.27], [-2.56, -0.86, 45.24], [-0.61, 1.14, 43.97], [-3.76, -1.71, 44.18], [-6.21, -2.65, 43.17], [-7.78, 3.02, 42.97], [-5.31, 3.95, 43.34], [-6.17, 1.34, 42.8], [-7.48, 1.69, 42.86], [-4.77, 6.2, 42.93], [-2.2, 7.25, 42.83], [-4.88, -3.0, 43.12], [-4.36, -4.39, 41.82], [-5.65, -0.19, 41.71], [-3.75, -1.94, 40.56], [-0.25, 0.02, 40.55], [-2.8, -0.96, 40.53], [-6.33, 2.77, 40.6], [-0.62, 1.33, 40.58], [-3.37, -3.26, 40.61], [-5.94, -4.17, 40.66], [-5.08, -1.63, 40.57], [-7.51, 1.68, 39.39], [-6.26, -2.65, 39.39], [-4.38, -4.46, 38.17], [-6.01, 1.2, 38.18], [-5.33, -5.45, 38.17], [-4.29, -0.45, 38.18], [-5.63, -0.12, 38.17], [-4.76, -3.13, 38.18], [-2.2, -2.2, 38.17], [-5.54, 3.88, 38.18], [-0.62, 1.32, 36.96], [-3.75, -1.93, 36.96], [-6.26, -2.65, 35.74], [-7.12, 0.37, 35.74], [-5.31, -1.66, 35.74], [-2.59, 8.51, 35.74], [-7.51, 1.69, 35.74], [-5.87, -3.97, 35.74], [-6.56, 2.68, 35.74], [-5.72, 5.26, 35.74], [-5.63, -0.12, 34.52], [-4.38, -4.46, 34.52], [-0.62, 1.32, 33.29], [-4.13, -0.61, 33.3], [-5.95, 1.41, 33.3], [-2.42, -2.26, 33.3], [-3.75, -1.93, 33.29], [-5.38, 3.73, 33.3], [-4.7, -2.92, 33.3], [-5.54, -5.51, 33.3], [-7.5, 1.68, 32.08], [-6.25, -2.65, 32.08], [-4.38, -4.46, 30.82], [-5.25, -1.42, 30.9], [-3.43, -3.48, 30.86], [-2.56, -0.86, 30.88], [-5.62, -0.11, 30.88], [-6.52, 2.88, 30.76], [-0.29, -0.21, 30.85], [-5.71, -4.14, 30.82], [-3.75, -1.85, 29.67], [-0.63, 1.25, 29.57], [-7.52, 1.68, 28.23], [-4.78, 6.22, 28.51], [-2.22, 7.23, 28.44], [-4.92, -2.96, 28.51], [-6.25, -2.65, 28.47], [-7.92, 2.99, 28.05], [-5.27, 3.91, 28.37], [-6.18, 1.38, 28.27], [-3.87, 7.34, 27.17], [-4.3, -4.32, 27.32], [-3.63, -3.3, 26.01], [-5.08, -1.46, 25.98], [-3.81, -1.91, 25.98], [-2.8, -1.0, 26.06], [-1.24, -1.12, 45.31], [-4.77, 1.1, 45.32], [-3.31, 6.26, 45.27], [-6.94, 0.22, 45.24], [-4.99, 2.23, 43.97], [-1.88, 5.88, 44.18], [-4.34, 4.94, 43.17], [-3.4, 1.94, 42.97], [-0.93, 2.87, 43.34], [-1.79, 0.25, 42.8], [-3.1, 0.6, 42.86], [-6.65, -1.38, 42.93], [-4.08, -0.34, 42.83], [-3.0, 4.59, 43.12], [-2.48, 3.19, 41.82], [-1.27, -1.27, 41.71], [-1.87, 5.64, 40.56], [-4.63, 1.1, 40.55], [-7.18, 0.12, 40.53], [-1.95, 1.68, 40.6], [-5.0, 2.42, 40.58], [-1.49, 4.33, 40.61], [-4.06, 3.42, 40.66], [-3.2, 5.96, 40.57], [-3.13, 0.6, 39.39], [-4.38, 4.93, 39.39], [-2.5, 3.13, 38.17], [-1.63, 0.12, 38.18], [-3.45, 2.13, 38.17], [-2.42, 7.13, 38.18], [-1.25, -1.21, 38.17], [-2.88, 4.45, 38.18], [-6.58, -1.12, 38.17], [-1.17, 2.8, 38.18], [-5.0, 2.41, 36.96], [-1.87, 5.66, 36.96], [-4.38, 4.94, 35.74], [-2.74, -0.72, 35.74], [-3.43, 5.93, 35.74], [-4.47, 0.92, 35.74], [-3.13, 0.6, 35.74], [-3.99, 3.62, 35.74], [-2.18, 1.59, 35.74], [-1.34, 4.17, 35.74], [-1.25, -1.21, 34.52], [-2.5, 3.13, 34.52], [-5.0, 2.41, 33.29], [-2.26, 6.98, 33.3], [-1.57, 0.33, 33.3], [-6.8, -1.18, 33.3], [-1.87, 5.66, 33.29], [-1.01, 2.65, 33.3], [-2.82, 4.66, 33.3], [-3.67, 2.08, 33.3], [-3.13, 0.6, 32.08], [-4.38, 4.93, 32.08], [-2.51, 3.12, 30.82], [-3.37, 6.16, 30.9], [-1.56, 4.11, 30.86], [-6.94, 0.22, 30.88], [-1.24, -1.2, 30.88], [-2.14, 1.8, 30.77], [-4.67, 0.87, 30.85], [-3.84, 3.44, 30.82], [-1.87, 5.73, 29.67], [-5.01, 2.33, 29.57], [-3.14, 0.59, 28.24], [-6.66, -1.36, 28.5], [-4.1, -0.36, 28.43], [-3.04, 4.62, 28.51], [-4.37, 4.93, 28.47], [-3.54, 1.9, 28.06], [-0.89, 2.83, 28.37], [-1.8, 0.3, 28.29], [-5.77, -0.24, 27.15], [-2.43, 3.26, 27.32], [-1.76, 4.26, 25.99], [-3.24, 6.06, 26.03], [-1.96, 5.64, 25.97], [-7.22, 0.07, 26.04]], "largest_force_eV_per_A": 0.069}, "notes_on_the_results": {"warnings": ["Alone, the slab of FeBO₃ has states deep in its gap, as a face that isn't fully reconstructed does. Its bare levels, the dipole and the work may therefore be far from a real surface's, and so may the line-up where the crystals hardly bond."]}, "run_times": ["structure search with the learned potential PET-MAD and D3 (316 atoms): 963 s on 16 vCPUs (Intel Xeon).", "r²SCAN+rVV10 potentials and edges of a bulk crystal in our DFT code, 2 runs (4 to 10 atoms): 3 to 12 s each on 16 vCPUs (AMD EPYC).", "HSE06 band edges of a bulk crystal in our DFT code, 2 runs (4 to 10 atoms): 4 to 19 s each on 16 vCPUs (AMD EPYC).", "r²SCAN+rVV10 relaxation of a slab in our DFT code, 4 runs (156 to 316 atoms): 53 to 3,656 s each on 16 vCPUs (AMD EPYC).", "r²SCAN+rVV10 single point of a slab in our DFT code, 2 runs (160 to 316 atoms): 192 to 784 s each on 60 vCPUs (Intel Xeon).", "r²SCAN+rVV10 single point of a slab in our DFT code (156 atoms): 88 s on 16 vCPUs (AMD EPYC)."]}